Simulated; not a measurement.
{"title": "Diffusion of V through Ta₄N₅, as an interstitial", "series": ["Guests in Ta₄N₅, between the sites", "V in conducting nitrides, between the sites"], "method": "Plane-wave PAW DFT in our DFT code, in a neutral periodic cell of the ideal crystal, of fixed size, at 0 K, with no zero-point energy or spin–orbit coupling. The learned potentials PET-MAD-S 1.6 and PET-OMat-S 1.0 proposed starting structures, and give none of the values. r²SCAN relaxed them with quicker settings: a 2×2×2 k-mesh, a smearing of 0.2 eV, coarser grids, larger cores for a host's late metals, and plane waves that fade out around 390 eV. r²SCAN's energies are single points at those structures, on a 5×5×5 mesh (interpolated from a coarser one) with that cutoff at 510 eV and a search for lower electronic and magnetic states, and are extrapolated from a smearing of 0.1 eV to none. PBEsol, RPBE and optB86b-vdW gave single points on the coarse mesh, with spin only where r²SCAN has moments and with those structures stretched to each one's own lattice, and take r²SCAN's correction for the mesh. Tantalum has 13 valence electrons.", "search": "As the barrier was high, each potential first led a narrow search of its own. Since a low form had been set aside, a wider search let a displaced atom go about 6.2 Å from the guest, in place of 4.7. That one isn't kept. In the one that is, the potential found 31 forms and tried 175 paths between them. Over all the searches, r²SCAN made 59 relaxations, screened the saddles that could matter by single points, and made 38 climbing-image elastic bands, from bent starts. No saddle's vibrations were calculated. The search lets the guest push out a host atom that stays near, but adds no other defect to the ideal crystal. This is diffusion through the perfect lattice, while in a real film grain boundaries are often much faster.", "definitions": "The migration barrier is the highest saddle of the lowest path found on which the guest can travel without end, over the defect's lowest form. The highest saddle over the guest's own element is the solution energy plus the barrier. The guest comes from body-centred cubic V. A relaxation volume is by how much the defect would swell the crystal at a fixed shape (which the bulk modulus also assumes), and directions are on the conventional cell's three axes.", "known_errors": "Interstitials' barriers in compounds haven't been checked against measurements. In tests, a final mesh 1.6 times as dense moved 9 barriers by 0.01 eV on average (0.4% of their size, and 0.03 eV at most), and 21 vacancies' formation energies by 0.03 eV on average (1.4% of their size, and 0.13 eV at most). Cells of twice the size moved 14 barriers by 0.09 eV on average (3.0% of their size, and 0.39 eV at most), and 12 vacancies' formation energies by 0.07 eV on average (2.3% of their size, and 0.29 eV at most). VASP in our DFT code's place moved 7 barriers by 0.01 eV on average (0.3% of their size, and 0.02 eV at most), and 4 vacancies' formation energies by 0.01 eV on average (0.3% of their size, and 0.02 eV at most). The search can miss a lower path or form. Of 53 routes that a test searched again, twice as hard and with other potentials, 4 ended with a saddle or a resting form over 0.1 eV lower, and 2 with one that much higher, by up to 23% of the barrier. ", "host": {"name": "Ta₄N₅", "structure": "rock salt with ordered vacancies on a fifth of the metal sites", "space_group": "I4/m (87)", "r²SCAN lattice constants, Å": [6.864, 6.864, 4.267], "r²SCAN bulk modulus, GPa": 311, "supercell": "135 sites, at least 12.6 Å from their images", "formation energy, eV per atom": {"r²SCAN": -1.26, "PBEsol": -1.26, "RPBE": -0.89, "optB86b-vdW": -1.26}, "r²SCAN mean Bader charges, e": {"Ta": 2.19, "N": -1.75}, "r²SCAN chemical potentials, in eV from the pure elements'": {"Ta-rich": {"Ta": 0.0, "N": -2.27}, "N-rich (where Ta vacancies cost nothing)": {"Ta": -1.96, "N": -0.7}}}, "values": {"migration barrier, eV": {"r²SCAN": 5.19, "PBEsol": 5.18, "RPBE": 4.7, "optB86b-vdW": 5.01}, "solution energy, eV": {"r²SCAN": -0.06, "PBEsol": 0.03, "RPBE": 0.54, "optB86b-vdW": 0.09}, "highest saddle over the guest's own element, eV": {"r²SCAN": 5.13, "PBEsol": 5.21, "RPBE": 5.24, "optB86b-vdW": 5.1}, "directions": "That barrier is for travel along [0 0 1] or any equivalent.", "migration barrier in all three dimensions (an upper bound), eV": {"r²SCAN": 5.2, "PBEsol": 5.63, "RPBE": 5.0, "optB86b-vdW": 5.4}, "agreement": "r²SCAN, PBEsol, RPBE and optB86b-vdW put the migration barrier from 4.70 to 5.19 eV, a spread of 9% of r²SCAN's value."}, "rates": {"about": "Each is log₁₀ of a rate in s⁻¹, as ν exp(−E/kT) with that functional's energy. ν is 3.9 THz, the frequency in a sine-shaped well of the limiting hop's r²SCAN height, length and mass. That leaves out the entropy and the number of equivalent hops, which can add two or more decades, and an error of 0.1 eV is 0.75 decades at 400 °C.", "one interstitial's passages over the highest saddle": {"100 °C": {"r²SCAN": -57.5, "PBEsol": -57.4, "RPBE": -50.9, "optB86b-vdW": -55.1}, "400 °C": {"r²SCAN": -26.2, "PBEsol": -26.2, "RPBE": -22.6, "optB86b-vdW": -24.9}, "800 °C": {"r²SCAN": -11.8, "PBEsol": -11.7, "RPBE": -9.5, "optB86b-vdW": -10.9}}}, "the lowest form, in r²SCAN": {"form": "The guest lies off the sites, 2.13 Å from the nearest.", "guest's nearest atoms' distances, Å": {"N": [2.16, 2.16, 2.16, 2.16, 2.17, 2.17]}, "guest's Bader charge, e": 1.45, "guest's Bader volume, Å³": 8.5, "guest's moment, μB": 1.73, "relaxation volume, Å³": 4.1, "atoms around the guest (x y z from it, Å)": "N -2.07 0.62 0.00; N -0.62 -2.07 0.00; N 2.07 -0.62 0.00; N 0.62 2.07 0.00; N 0.00 0.00 2.17; N 0.00 0.00 -2.17; Ta -1.96 0.75 -2.20; Ta 1.96 -0.75 2.20; Ta -0.75 -1.96 -2.20; Ta -0.75 -1.96 2.20; Ta -1.96 0.75 2.20; Ta 0.75 1.96 2.20; Ta 0.75 1.96 -2.20; Ta 1.96 -0.75 -2.20; Ta -2.79 -1.54 0.00; Ta -1.54 2.79 0.00; Ta 1.54 -2.79 0.00; Ta 2.79 1.54 0.00"}, "the highest saddle, in r²SCAN": {"on a hop in which": "an atom of Ta moves 2.95 Å", "that atom's nearest atoms' distances, Å": {"N": [1.93, 1.97, 2.07, 2.15]}, "guest's nearest atoms' distances, Å": {"N": [2.03, 2.12, 2.13, 2.15, 2.18, 2.21]}, "guest's Bader charge, e": 1.51, "guest's Bader volume, Å³": 8.3, "guest's moment, μB": 1.77, "relaxation volume, Å³": 13.9, "atoms around the guest (x y z from it, Å)": "N 0.21 0.28 2.00; N 0.00 0.06 -2.12; N -0.66 -2.02 0.08; N 2.08 -0.55 0.08; N -2.06 0.69 0.06; N 0.59 2.14 0.05; Ta -0.79 -1.91 -2.06; Ta -1.95 0.79 -2.04; Ta 1.93 -0.71 -2.10; Ta 0.75 2.04 -2.13; Ta 1.44 -2.68 0.19; Ta -2.79 -1.48 0.20; Ta 2.07 -0.81 2.27; Ta 2.76 1.62 0.13; Ta -1.56 2.86 0.09; Ta -2.24 1.06 2.12; Ta 0.86 2.22 2.24"}, "path": {"about": "Energies here are r²SCAN's with the quicker settings, over form A, which is the lowest with the final ones. These hops can be repeated without end, and each round advances the guest by 4.27 Å along [0 0 1] on average.", "forms": {"A": {"energy, eV": 0.0, "form": "The guest lies off the sites, 2.13 Å from the nearest."}, "B": {"energy, eV": 1.4, "form": "The guest lies off the sites, 2.11 Å from the nearest. Empty or shared site: Ta (2.9 Å from the guest). An atom of Ta (4.3 Å from the guest) lies off the sites, 2.11 Å from an atom of N."}, "C": {"energy, eV": 0.62, "form": "The guest is on a site of Ta, 0.09 Å from its centre. An atom of Ta (3.1 Å from the guest) lies off the sites, 2.17 Å from an atom of N."}, "D": {"energy, eV": 1.63, "form": "The guest is on a site of Ta, 0.03 Å from its centre. Empty or shared site: Ta (3.0 Å from the guest). An atom of Ta (3.1 Å from the guest) lies off the sites, 2.13 Å from an atom of N. An atom of Ta (3.1 Å from the guest) lies off the sites, 2.13 Å from an atom of N."}}, "hops": [{"from": "A", "to": "B", "in which": "an atom of Ta moves 2.95 Å", "top, eV": 5.04}, {"from": "B", "to": "C", "in which": "the guest moves 2.81 Å", "top, eV": 3.75}, {"from": "C", "to": "D", "in which": "an atom of Ta moves 2.97 Å", "top, eV": 4.69}, {"from": "D", "to": "C", "in which": "an atom of Ta moves 2.97 Å", "top, eV": 4.69}, {"from": "C", "to": "B", "in which": "the guest moves 2.81 Å", "top, eV": 3.75}, {"from": "B", "to": "A", "in which": "an atom of Ta moves 2.95 Å", "top, eV": 5.04}]}, "run_times": ["r²SCAN relaxation of the perfect supercell, in our DFT code (135 atoms): 188 s on 16 vCPUs (AMD EPYC).", "r²SCAN single points at the full cutoff, on the fine mesh with a search for lower electronic states, and on the coarse mesh, in our DFT code (135 atoms): 647 s on 16 vCPUs (AMD EPYC).", "single points in PBEsol, RPBE, optB86b-vdW, in our DFT code (135 atoms): 196 s on 8 vCPUs (AMD EPYC).", "relaxations of a reference crystal or molecule in each functional, in our DFT code, 8 runs (1 to 9 atoms): 5 to 170 s each on 8 vCPUs (AMD EPYC).", "a search for forms and paths with the learned potential PET-MAD-S 1.6, which only proposes structures, 2 runs (136 atoms): 1,997 to 3,182 s each on 8 vCPUs (AMD EPYC).", "a stretch of the search for the lowest path, which is many r²SCAN relaxations and elastic bands, in our DFT code, 3 runs (136 atoms): 681 to 1,014 s each on one H100.", "a search for forms and paths with the learned potential PET-OMat-S 1.0, which only proposes structures (136 atoms): 3,126 s on 8 vCPUs (Intel Xeon).", "r²SCAN single points at the full cutoff, on the fine mesh with a search for lower electronic states, and on the coarse mesh, in our DFT code, 4 runs (136 atoms): 34 to 42 s each on one H100.", "single points in PBEsol, RPBE, optB86b-vdW, in our DFT code (136 atoms): 114 s on one H100."]}